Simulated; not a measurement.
{"property": "migration barrier, by several methods", "host": "LaAlO3", "host_structure": "rhombohedral", "defect": "vacancy of O", "charge": 2, "unpaired_electrons": 0, "definition": "One hop of an atom of O into the fully charged vacancy, over the shortest distance between two sites of that element (in r²SCAN's perfect crystal, 2.68 Å), counted from the lower of its two ends. It had one elastic band, and no other path or form was sought, so it needn't be the barrier to long-range diffusion. That charge needn't be the stable one. This hop runs at 35° to the c axis, which lies along z.", "in_every_method": "The structures are r²SCAN's, in fixed supercells on the host's r²SCAN lattice, and the other methods' values are at those. A method shares the doubts of those that it builds on. There is no zero-point, thermal or spin–orbit term, and the two functionals have no added dispersion term. The supercells have no spin polarisation. A charged cell has a uniform background, and no correction, which would nearly cancel in a barrier.", "check_against_measurements": "The measured barriers were in cubic halides, LiH, MgO and SrTiO₃, and all but one were under 1 eV, so they say little of other oxides, nitrides or higher charges, whose errors may be several times as large.", "methods": [{"method": "r²SCAN", "program": "dft", "how": "Plane-wave PAW DFT at 520 eV, in 270 sites. The structures were relaxed with Γ alone, and the value is from single points with one mean-value k-point.", "known_error": "It missed 18 measured barriers of vacancies in simple salts and oxides by 0.10 eV on average (at worst 0.34 too low).", "barrier_eV": 0.68, "energies_of_the_band's_images_as_relaxed_eV": [0.0, 0.04, 0.42, 0.67, 0.38, 0.02, 0.0]}, {"method": "HSE06", "program": "dft", "how": "r²SCAN's value, plus the change from r²SCAN to HSE06 in self-consistent single points, in 80 sites at 520 eV with 2×2×2 k-points.", "known_error": "It missed 18 measured barriers of vacancies in simple salts and oxides by 0.12 eV on average (at worst 0.38 too low).", "barrier_eV": 0.61}, {"method": "RPA+ on r²SCAN's orbitals", "program": "dft", "how": "r²SCAN's value, plus the change from r²SCAN to exact exchange with random-phase correlation and a local short-range correction, evaluated once on r²SCAN's orbitals. That is for the whole cell of 80 sites at 500 eV, without the cores' correlation, at the one k-point (½, ½, 0).", "known_error": "It missed 18 measured barriers of vacancies in simple salts and oxides by 0.09 eV on average (at worst 0.33 too low). Another k-point moved its change by up to 0.24 eV in a test with a small gap, and by 0.03 or less in four others.", "barrier_eV": 0.75, "each_run_with_its_scf": ["12.5 minutes on 32 vCPUs, with 19 GiB", "11.9 minutes on 32 vCPUs, with 19 GiB"]}, {"method": "RPA+ on HSE06's orbitals", "program": "dft", "how": "HSE06's value, plus the change from HSE06 to exact exchange with random-phase correlation and a local short-range correction, evaluated once on HSE06's orbitals. That is for the whole cell of 80 sites at 500 eV, without the cores' correlation, at the one k-point (½, ½, 0).", "known_error": "It missed 18 measured barriers of vacancies in simple salts and oxides by 0.09 eV on average (at worst 0.34 too low). Other k-points moved its change by up to 0.05 eV in five hops in Si and Ge.", "barrier_eV": 0.74, "each_run_with_its_scf": ["14.5 minutes on 32 vCPUs, with 27 GiB", "13.0 minutes on 32 vCPUs, with 27 GiB"]}, {"method": "CCSD(T) embedded in RPA+", "program": "dft", "how": "The value in RPA+ on HSE06's orbitals, plus the change when coupled cluster with singles, doubles and perturbative triples replaces it for 40 electrons on and around 3 O, 2 Al and 2 La, in the same cell and at the same k-point. It keeps about 8 to 11 virtual natural orbitals for each occupied one, with an MP2 correction for more. The rest of the crystal stays in RPA+.", "known_error": "It missed 18 measured barriers of vacancies in simple salts and oxides by 0.09 eV on average (at worst 0.34 too low). A larger region or more virtual orbitals moved it by up to 0.03 eV in five simple closed-shell hops.", "barrier_eV": 0.73, "each_run_with_its_scf_and_rpa": ["27.1 minutes on 32 vCPUs, with 27 GiB", "31.8 minutes on 32 vCPUs, with 27 GiB"]}], "warnings_in_those_runs": {"correlation_precision": "With these settings, the correlated method runs partly below double precision."}, "structures": {"about": "r²SCAN's places in the smaller cell, in Å, of the atoms near the change, at the minimum and then at the saddle, where like atoms are paired by nearness. A star marks CCSD(T)'s region.", "unit_cell_ang": [[2.684, 1.55, 4.37], [-2.684, 1.55, 4.37], [0.0, -3.099, 4.37]], "supercell_ang": [[5.368, 3.099, 8.74], [-5.368, 3.099, 8.74], [0.0, -6.198, 8.74]], "atoms": ["O* 0.00 0.00 0.00 → -0.63 0.25 0.93", "Al* 0.29 1.65 0.81 → 0.26 1.74 0.92", "Al* 0.16 -1.52 -1.25 → 0.16 -1.66 -1.33", "La* -2.56 0.01 -0.23 → -2.61 0.01 -0.21", "La* 0.22 -1.60 2.03 → 0.18 -1.59 2.07", "O* 1.45 0.82 1.99 → 1.65 0.85 1.93", "O* -1.29 2.27 0.02 → -1.19 2.56 -0.08", "O -1.25 -2.35 -0.30 → -1.22 -2.32 -0.24", "O 1.44 -2.31 -0.10 → 1.42 -2.08 -0.05", "O -1.10 -0.70 -2.41 → -1.09 -0.71 -2.31", "O 1.46 2.33 -0.32 → 1.44 2.24 -0.31", "O 1.58 -0.70 -2.23 → 1.51 -0.68 -2.23", "O -2.34 -1.38 1.95 → -2.48 -1.57 2.09", "La 0.18 1.59 -2.41 → 0.16 1.65 -2.44", "La 2.89 0.02 -0.19 → 2.94 0.04 -0.16", "Al -2.66 -0.04 3.20 → -2.64 -0.05 3.18", "O 0.17 3.06 2.02 → 0.16 3.02 2.15", "O -3.66 0.87 1.92 → -3.68 0.79 1.91"]}, "run_times": ["r²SCAN relaxation of the crystal, in the DFT code (10 atoms): 11 s on 16 vCPUs (AMD EPYC).", "r²SCAN relaxation, in the DFT code, 4 runs (79 to 269 atoms): 25 to 74 s each on 16 vCPUs (AMD EPYC).", "r²SCAN elastic band, in the DFT code, 2 runs (79 to 269 atoms): 55 to 261 s each on 32 vCPUs (AMD EPYC, Intel Xeon).", "r²SCAN single point, in the DFT code, 4 runs (79 to 269 atoms): 21 to 68 s each on 16 vCPUs (AMD EPYC).", "HSE06 single point, in the DFT code, 2 runs (79 atoms): 74 to 81 s each on 16 vCPUs (AMD EPYC).", "RPA+ single point on r²SCAN's orbitals, in the DFT code, 2 runs (79 atoms): 715 to 751 s each on 32 vCPUs (AMD EPYC).", "RPA+ single point on HSE06's orbitals, in the DFT code, 2 runs (79 atoms): 782 to 873 s each on 32 vCPUs (AMD EPYC).", "CCSD(T) within RPA+ single point on HSE06's orbitals, in the DFT code, 2 runs (79 atoms): 1,625 to 1,909 s each on 32 vCPUs (AMD EPYC)."]}